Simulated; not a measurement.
{"material": "Pm-3m LuMg(100) on Pnma La₂S₃(100)", "family": "metals on semiconductors and insulators", "design": {"substrate": "La2S3", "film": "LuMg", "fit": 1}, "method": "Our DFT code. r²SCAN+rVV10 with PAW at 480 eV and a dipole correction, on two stoichiometric slabs that meet at one interface, in vacuum. A metal's slab is about 12 Å thick, and another's about 18 to 22 Å, or less in the densest crystals. The learned potential PET-MAD, with D3, thins the strained film, relaxes each slab's far face, and searches the placings of a few stored endings. It moves a magnetic metal, and some other magnets, only as a whole, and those thin as a usual metal does. For up to three pairs of endings, DFT then relaxes up to 6 Å on each side of the interface, with the rest of the film rigid, and the same atoms of each slab alone. The values are those of the pair with the highest work of separation less the cost of its two cuts, which is the potential's less what the bare slabs gain in DFT. Band edges are the unstrained bulk crystals' in HSE06, plus spin–orbit shifts from r²SCAN in VASP where an element is as heavy as Cu (in a magnet, only with Se, Br, Te or I). They are lined up by the atoms' potentials in each slab's middle, and followed to the interface along any field there. Where a metal's carriers enter r²SCAN's own bands, they are read just behind the relaxed atoms. The crystals were relaxed once beforehand in VASP's r²SCAN+rVV10, and PET-MAD ranked their faces.", "check_against_measurements": {"summary": "The barriers were compared with published measurements on 249 pairs, whatever face was measured and with a pair's two barriers related by its measured gap, and were 0.45 eV off for electrons and 0.53 for holes (root mean square), with the largest misses on wide gaps. Their differences between two substrates under one metal beat predicting none, though for electrons only narrowly without the gaps of over 5 eV, but those between two metals on one substrate didn't: they were 0.44 eV off against 0.38, though 70% of those measured at 0.2 eV or more had the right sign. The works were compared with those of 62 pairs, mostly from liquid drops on ceramics or glass and then raised by 28% (the median by which the solid metals' calculated surface energies exceed their liquids' measured surface tensions), and were 0.76 J/m² too high on average, most of all on nitrides, SiC and diamond, and their differences were worse than predicting none (1.04 against 0.54 J/m²). The dipole is unchecked. Where two metals' barriers were calculated to differ by 0.65 eV or more, the measured difference was typically a third of that, so a ranking of metals is the calculation's, and may not hold in real contacts. The 25 electron barriers that were calculated at 0.6 eV or less, with 1.5 eV or more for holes, were 0.5 eV too low on average. About a fifth of the library was added after this comparison: most of its magnets, ordered alloys and semimetals, every crystal of over 24 atoms, and those with Pr, Nd or a noble gas. Eleven electron barriers with those metals, seven of them Cr's, were then 0.77 eV off, or 0.43 without Cr on BN, which was 2.2 eV too low. Three more were stopped unfinished.", "properties": {"electron barrier": {"bar": "missed, with an error in a change of substrate of 0.63 eV, against a bar of 0.40 and 1.31 for predicting no change", "least_change_taken_as_resolved": "0.65 eV"}, "hole barrier": {"bar": "missed, with an error in a change of substrate of 0.80 eV, against a bar of 0.40 and 1.71 for predicting no change", "least_change_taken_as_resolved": "0.8 eV"}}, "failed": {"a barrier's change between two metals on one substrate": "an error of 0.44 eV, against a bar of 0.40 and 0.38 for predicting no change", "work of separation": "an error in a change of 1.04 J/m², against a bar of 0.45 and 0.54 for predicting no change"}}, "known_limit": "Against measurements of liquid metals on crystals with a gap, this method's works of separation did worse than predicting no change. They are those of ideal, clean faces, and can be many times the measured ones, above all on diamond, SiC and nitrides. Where our DFT code holds a lanthanide's 4f shell in the core, it uses pslibrary's PAW files with an added f projector. That projector was set by agreement with VASP, so a repeat in VASP isn't wholly independent.", "no_result": "The band edges of bulk La₂S₃ couldn't be calculated, so no DFT was run on the interface. The electrons did not reach self-consistency.", "run_times": ["r²SCAN+rVV10 potentials and edges of a bulk crystal in our DFT code (20 atoms): 9 s on 16 vCPUs (AMD EPYC).", "HSE06 band edges of a bulk crystal in our DFT code (20 atoms): 6 s on 60 vCPUs (AMD EPYC).", "a step, with no result: 318 s on 16 vCPUs (AMD EPYC).", "structure search with the learned potential PET-MAD and D3 (200 atoms): 417 s on 16 vCPUs (AMD EPYC)."]}